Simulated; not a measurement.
{"title": "H dissolved in W, between its sites and at its vacancies", "series": ["H in elemental metals, at vacancies", "H in elemental metals, between the sites", "Light impurities in W, at vacancies", "Light impurities in W, between the sites"], "method": "Plane-wave PAW DFT in VASP 6.6.1, in a neutral periodic cell of the ideal crystal, of fixed size, with no spin–orbit coupling. The supercells have no spin, though PBEsol tested the guest's main structures for a moment. The learned potentials PET-OMat-S 1.0 and PET-MAD-S 1.6 proposed structures and shaped the optimiser's steps, and give none of the values. r²SCAN relaxed them with quicker settings: a coarse 2×2×2 k-mesh, a smearing of 0.2 eV, a cutoff of 400 eV, and softer PAW datasets, some with fewer semicore shells. Those also gave the guest's force constants, by central differences with the host held still. Its final energies are single points at 500 eV, with the recommended or harder datasets, on a 5×5×5 mesh in the coarse mesh's density (Harris's energy), extrapolated from a smearing of 0.1 eV to none. For those each structure was given any symmetry that it had within 0.1 Å, and stretched to those datasets' lattice, which was relaxed at 800 eV. r²SCAN+rVV10, PBEsol and RPBE gave single points at those structures on the coarse mesh, stretched to each one's own lattice (for r²SCAN+rVV10 only to first order, by the pressure), and take r²SCAN's correction for the mesh and its force constants. Each relaxed its own gases and elements.", "search": "Each potential relaxed the guest from starts all over the crystal and within 2.8 Å of each vacancy, and shook the lowest forms. r²SCAN screened the unlike low ones by single points, and relaxed the likeliest. A lower form can be missed, and the guest meets no other defect or guest. Twenty random cases were searched again, harder and from another seed but with the same potentials. They gave no lower interstitial, and one trap that was 0.04 eV lower. ", "definitions": "A solution energy is that of putting one guest atom in the crystal, in the lowest form found, and is positive where that costs energy. It's static unless it has the zero-point energies, of the guest and the gas alone. At a vacancy the guest may take the empty site or lie beside it, and the removed atom joins the host. A binding energy is that gained when an interstitial guest meets a vacancy that is already there. A solubility is the guests per host atom in equilibrium with 1 bar of each named gas, for an ideal gas and guests that don't meet. Above about −2 it only says how far the guest's activity must fall for the solution to be dilute, and any compound that the guest forms with the host would cap it. Values at a temperature count the guest's own harmonic vibrations and its equivalent places, but not the host's vibrations, expansion, melting or changes of phase, which can be worth a decade or two. A relaxation volume is the defect's swelling of the crystal at a fixed shape: the rise in the cell's pressure times its volume, over the bulk modulus for an even scaling of the perfect crystal. A free crystal's can differ much where the crystal is anisotropic or its atoms shift under pressure, and a small one even in sign. The strain energy is roughly what the even swelling would release, and hasn't been taken off.", "known_errors": "The main method was set against measurements of hydrogen in metals: 12 heats of solution were off by 24% on average (0.11 eV, at worst 0.29, and 4 too high), and their changes between hosts by 29%, with the right sign in 52 of the 53 large ones; 4 solubilities were off by 0.6 decades on average (at worst 0.8, and 1 too high); 6 vacancies' binding or dissociation energies were off by 10% on average (0.07 eV, at worst 0.13, and 4 too high), and their changes between hosts by 17%, with the right sign in 13 of the 13 large ones. That met our marks for the heats of solution, solubilities and vacancies' binding or dissociation energies. Any other quantity here is unchecked. In tests, a still finer mesh moved solution and binding energies by up to 0.07 eV (6%) in eight cases, harder datasets at 600 eV by up to 0.04 eV (1%) in six, and a self-consistent density moved five solution energies by up to 0.03 eV (1%). Seventeen metals' vacancies were within 3% of a second program's. The fine mesh's own correction can be 0.6 eV (20 to 60%), so the other methods, which borrow it, aren't wholly independent. The cell's size wasn't tested. Relaxation volumes come from the coarse mesh, and were up to 12% off for five interstitials, and probably about 20% for copper's vacancy, though one doubtful test gave 50%.", "doubts": ["Some of these results are doubtful; see the notes after them."], "host": {"name": "W", "structure": "body-centred cubic", "space_group": "Im-3m (229)", "r²SCAN lattice constants, Å": [3.173, 3.173, 3.173], "r²SCAN bulk modulus, under a uniform stretch with no relaxation, GPa": 321, "supercell": "108 sites, about 13 Å or more from their images"}, "forms": {"as an interstitial": {"solution energy, eV": {"from H₂ gas": {"static": {"r²SCAN": 0.94, "r²SCAN+rVV10": 0.92, "PBEsol": 0.8, "RPBE": 1.05}, "with zero-point energies": {"r²SCAN": 1.07, "r²SCAN+rVV10": 1.05, "PBEsol": 0.93, "RPBE": 1.18}}}, "agreement": "r²SCAN, r²SCAN+rVV10, PBEsol and RPBE put the static solution energy from H₂ gas from 0.80 to 1.05 eV, a spread of 27% of r²SCAN's value.", "log₁₀ of the solubility in this form": {"under H₂": {"100 °C": {"r²SCAN": -16.5, "r²SCAN+rVV10": -16.2, "PBEsol": -14.6, "RPBE": -18.0}, "400 °C": {"r²SCAN": -10.4, "r²SCAN+rVV10": -10.3, "PBEsol": -9.4, "RPBE": -11.3}, "800 °C": {"r²SCAN": -7.7, "r²SCAN+rVV10": -7.5, "PBEsol": -7.0, "RPBE": -8.2}}}, "r²SCAN's lowest form": {"form": "The guest lies 1.77 Å from the nearest site, which is one of W.", "guest's nearest atoms' distances, Å": {"W": [1.84, 1.84, 1.84, 1.84]}, "guest's Bader charge, e": -0.56, "guest's Bader volume, Å³": 3.3, "quanta of the guest's vibrations, meV": [145, 192, 192], "relaxation volume, Å³": 2.7, "strain energy of the fixed cell, eV": 0.0, "atoms around the guest (x y z from it, Å)": "W 0.00 -1.64 -0.82; W -1.64 0.00 0.82; W 0.00 1.64 -0.82; W 1.64 0.00 0.82; W 0.00 1.59 2.39; W 0.00 -1.59 2.39; W 1.59 0.00 -2.39; W -1.59 0.00 -2.39"}}, "at a vacancy": {"lone vacancy's formation energy, eV": {"r²SCAN": 3.56, "r²SCAN+rVV10": 3.71, "PBEsol": 3.41, "RPBE": 3.23}, "solution energy, with the making of the vacancy, eV": {"from H₂ gas": {"static": {"r²SCAN": 3.22, "r²SCAN+rVV10": 3.31, "PBEsol": 2.96, "RPBE": 3.08}, "with zero-point energies": {"r²SCAN": 3.21, "r²SCAN+rVV10": 3.3, "PBEsol": 2.95, "RPBE": 3.07}}}, "binding energy, eV": {"static": {"r²SCAN": 1.28, "r²SCAN+rVV10": 1.32, "PBEsol": 1.25, "RPBE": 1.2}, "with zero-point energies": {"r²SCAN": 1.42, "r²SCAN+rVV10": 1.45, "PBEsol": 1.39, "RPBE": 1.33}}, "agreement": "r²SCAN, r²SCAN+rVV10, PBEsol and RPBE put the static binding energy from 1.20 to 1.32 eV, a spread of 9% of r²SCAN's value.", "log₁₀ of the vacancies per host atom that would trap half of the guests": {"100 °C": {"r²SCAN": -19.5, "r²SCAN+rVV10": -20.0, "PBEsol": -19.1, "RPBE": -18.4}, "400 °C": {"r²SCAN": -11.3, "r²SCAN+rVV10": -11.5, "PBEsol": -11.0, "RPBE": -10.6}, "800 °C": {"r²SCAN": -7.5, "r²SCAN+rVV10": -7.7, "PBEsol": -7.4, "RPBE": -7.1}}, "log₁₀ of the solubility in this form, with vacancies in equilibrium": {"under H₂": {"100 °C": {"r²SCAN": -45.1, "r²SCAN+rVV10": -46.3, "PBEsol": -41.6, "RPBE": -43.2}, "400 °C": {"r²SCAN": -25.9, "r²SCAN+rVV10": -26.5, "PBEsol": -23.9, "RPBE": -24.8}, "800 °C": {"r²SCAN": -16.9, "r²SCAN+rVV10": -17.3, "PBEsol": -15.7, "RPBE": -16.2}}}, "in r²SCAN": {"form": "The guest lies 1.29 Å from the nearest site, which is one of W. Site with no atom of its own within 0.7 Å: W (1.3 Å from the guest).", "guest's nearest atoms' distances, Å": {"W": [1.87, 2.26, 2.26, 2.26, 2.26]}, "guest's Bader charge, e": -0.39, "guest's Bader volume, Å³": 4.9, "quanta of the guest's vibrations, meV": [29, 29, 182], "relaxation volume, Å³": -4.6, "strain energy of the fixed cell, eV": 0.01, "atoms around the guest (x y z from it, Å)": "W 1.87 0.00 0.00; W 0.29 -1.59 1.59; W 0.29 1.59 -1.59; W 0.29 -1.59 -1.59; W 0.29 1.59 1.59; W -1.29 -3.15 0.00; W -1.29 0.00 3.15; W -1.29 0.00 -3.15; W -1.29 3.15 0.00"}}}, "notes_on_the_results": {"doubts": ["At the guest at the vacancy the guest is hardly held in one direction, so it was given a force constant of 0.3 eV/Å² there, and its entropy is rough."]}, "run_times": ["a perfect crystal, relaxed in r²SCAN in VASP, 3 runs (1 atoms): 56 to 120 s each on 32 vCPUs (AMD EPYC).", "a perfect crystal, relaxed in PBEsol in VASP, 2 runs (1 atoms): 42 to 55 s each on 32 vCPUs (AMD EPYC).", "a perfect crystal, relaxed in RPBE in VASP, 2 runs (1 atoms): 82 to 168 s each on 32 vCPUs (AMD EPYC, Intel Xeon).", "a perfect crystal, relaxed in r²SCAN+rVV10 in VASP, 2 runs (1 atoms): 68 to 73 s each on 32 vCPUs (AMD EPYC).", "a reference gas, relaxed in r²SCAN in VASP, with its vibrations (2 atoms): 197 s on 16 vCPUs (AMD EPYC).", "a reference gas, relaxed in PBEsol in VASP, with its vibrations (2 atoms): 195 s on 16 vCPUs (AMD EPYC).", "a reference gas, relaxed in RPBE in VASP, with its vibrations (2 atoms): 90 s on 16 vCPUs (AMD EPYC).", "a reference gas, relaxed in r²SCAN+rVV10 in VASP, with its vibrations (2 atoms): 550 s on 16 vCPUs (AMD EPYC).", "single points in r²SCAN and r²SCAN+rVV10 in VASP, with Bader charges by critic2, and r²SCAN's levels on the fine mesh, 5 runs (107 to 109 atoms): 2,873 to 10,514 s each on 32 vCPUs (AMD EPYC, Intel Xeon).", "a PBEsol single point in VASP, on the coarse mesh, 5 runs (107 to 109 atoms): 951 to 1,577 s each on 16 vCPUs (AMD EPYC, Intel Xeon).", "a RPBE single point in VASP, on the coarse mesh, 5 runs (107 to 109 atoms): 873 to 1,490 s each on 16 vCPUs (AMD EPYC, Intel Xeon).", "a search for forms and paths with the learned potential PET-OMat-S 1.0, which only proposes structures (109 atoms): 434 s on 8 vCPUs (AMD EPYC).", "a search for forms and paths with the learned potential PET-MAD-S 1.6, which only proposes structures (109 atoms): 1,299 s on 8 vCPUs (AMD EPYC).", "the choice of the next runs, with any further paths from the learned potential PET-OMat-S 1.0, 3 runs: 2 to 3 s each on 4 vCPUs (AMD EPYC, Intel Xeon).", "a r²SCAN single point in VASP, to screen a proposed structure, 7 runs (107 to 109 atoms): 1,227 to 2,569 s each on 16 vCPUs (AMD EPYC, Intel Xeon).", "a r²SCAN relaxation in VASP, with the guest's force constants, 3 runs (108 to 109 atoms): 2,879 to 5,228 s each on 32 vCPUs (AMD EPYC, Intel Xeon).", "a r²SCAN search for a saddle in VASP, with the guest's force constants and a descent to its ends (109 atoms): 5,152 s on 32 vCPUs (AMD EPYC).", "PBEsol single points in VASP, with and without spin, 3 runs (108 to 109 atoms): 3,010 to 3,493 s each on 16 vCPUs (AMD EPYC, Intel Xeon).", "a search for single sites' forms with the learned potential PET-MAD-S 1.6, which only proposes structures (107 atoms): 116 s on 4 vCPUs (AMD EPYC).", "a search for single sites' forms with the learned potential PET-OMat-S 1.0, which only proposes structures (107 atoms): 89 s on 4 vCPUs (AMD EPYC).", "a r²SCAN relaxation in VASP (107 atoms): 1,714 s on 32 vCPUs (AMD EPYC).", "a search for the guest's forms at a vacancy with the learned potential PET-OMat-S 1.0, which only proposes structures (108 atoms): 129 s on 8 vCPUs (AMD EPYC).", "a search for the guest's forms at a vacancy with the learned potential PET-MAD-S 1.6, which only proposes structures (108 atoms): 154 s on 8 vCPUs (AMD EPYC)."]}